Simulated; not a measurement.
{"material": "Fm-3m GdSb(100) on Pnma BaCl₂(100)", "family": "metals on semiconductors and insulators", "design": {"substrate": "BaCl2", "film": "GdSb", "fit": 1}, "method": "One abrupt interface between two stoichiometric slabs in vacuum, at 0 K, with the film strained to the substrate. Indices are on the axes of each space group's standard setting. Each crystal was relaxed beforehand in r²SCAN+rVV10 in VASP. The learned potential PET-MAD ranked its faces and endings, and with D3 chose the arrangement, and but for magnetic metals and some other magnets set the film's thinning and inner displacements and each slab's far face, which DFT holds as they are. r²SCAN+rVV10 in our DFT code (PAW, 480 eV, dipole correction) relaxed up to 6 Å on each side of the interface, and the same atoms of each slab alone, for up to three pairs of endings. The values are those of the pair with the highest work of separation less the cost of its two cuts, which is the potential's less what the bare slabs gain in DFT. Band edges are those of the unstrained bulk crystals in HSE06, plus any spin–orbit shift from r²SCAN in VASP, lined up by the atoms' potentials in each slab's middle, and followed to the interface along any field there.", "check_against_measurements": {"summary": "The barriers were compared with published measurements on 249 pairs, whatever face was measured and with a pair's two barriers related by its measured gap, and were 0.45 eV off for electrons and 0.53 for holes (root mean square), with the largest misses on wide gaps. Their differences between two substrates under one metal beat predicting none, though for electrons only narrowly without the gaps of over 5 eV, but those between two metals on one substrate didn't: they were 0.44 eV off against 0.38, though 70% of those measured at 0.2 eV or more had the right sign. The works were compared with those of 62 pairs, mostly from liquid drops on ceramics or glass and then raised by 28% (the median by which the solid metals' calculated surface energies exceed their liquids' measured surface tensions), and were 0.76 J/m² too high on average, most of all on nitrides, SiC and diamond, and their differences were worse than predicting none (1.04 against 0.54 J/m²). The dipole is unchecked. Where two metals' barriers were calculated to differ by 0.65 eV or more, the measured difference was typically a third of that, so a ranking of metals is the calculation's, and may not hold in real contacts. The 25 electron barriers that were calculated at 0.6 eV or less, with 1.5 eV or more for holes, were 0.5 eV too low on average. About a fifth of the library was added after this comparison: most of its magnets, ordered alloys and semimetals, every crystal of over 24 atoms, and those with Pr, Nd or a noble gas. Eleven electron barriers with those metals, seven of them Cr's, were then 0.77 eV off, or 0.43 without Cr on BN, which was 2.2 eV too low. Three more were stopped unfinished.", "properties": {"electron barrier": {"bar": "missed, with an error in a change of substrate of 0.63 eV, against a bar of 0.40 and 1.31 for predicting no change", "least_change_taken_as_resolved": "0.65 eV"}, "hole barrier": {"bar": "missed, with an error in a change of substrate of 0.80 eV, against a bar of 0.40 and 1.71 for predicting no change", "least_change_taken_as_resolved": "0.8 eV"}}, "failed": {"a barrier's change between two metals on one substrate": "an error of 0.44 eV, against a bar of 0.40 and 0.38 for predicting no change", "work of separation": "an error in a change of 1.04 J/m², against a bar of 0.45 and 0.54 for predicting no change"}}, "known_limit": "Against measurements of liquid metals on crystals with a gap, this method's works of separation did worse than predicting no change. They are those of ideal, clean faces, and can be many times the measured ones, above all on diamond, SiC and nitrides. Where our DFT code holds a lanthanide's 4f shell in the core, it uses pslibrary's PAW files with an added f projector. That projector was set by agreement with VASP, so a repeat in VASP isn't wholly independent.", "warnings": ["The 4f electrons of Gd are held in the core, as for a trivalent atom, by pslibrary's PAW files with an added f projector that was set by agreement with VASP.", "Nothing tests how far the two crystals would react in time, or whether this interface could be grown. Other faces, endings or oxygen contents can give very different values."], "caution": "Some of these results are doubtful; see the notes after them.", "substrate": {"formula": "BaCl2", "space_group": "Pnma", "lattice_lengths_A": [7.823, 4.708, 9.422], "face": "(100)", "cells_in_the_ending": 1, "outer_planes_before_relaxing": "Cl, Cl at 0.9 Å, Ba₂ at 1.7 Å, Cl at 2.6 Å", "on_the_relaxed_bare_face": "each element's outermost atom lies at a depth of 0.0 Å for Cl and 1.2 Å for Ba", "hse06_gap_eV": 6.25, "r2scan_rvv10_gap_without_spin_orbit_coupling_eV": 5.46, "spin_orbit_coupling_included": true, "bare_ionisation_energy_eV": 8.26, "bare_electron_affinity_eV": 2.01}, "film": {"formula": "GdSb", "space_group": "Fm-3m", "lattice_lengths_A": [6.228, 6.228, 6.228], "face": "(100)", "cells_in_the_ending": 1, "outer_planes_before_relaxing": "GdSb, GdSb at 3.1 Å", "on_the_relaxed_bare_face": "each element's outermost atom lies at a depth of 0.0 Å for Sb and 0.3 Å for Gd", "note": "The lattice lengths are the unstrained crystal's, and the bare levels the strained film's.", "bare_work_function_eV": 4.15}, "fit": "5 cells of GdSb(100) on 2 of BaCl₂(100), with [031] along [010], in 88.7 Å² and 100 atoms; the film is strained by −4.3% and −4.4% in the plane and +0.7% along its normal", "values": {"electron_barrier_eV": 1.75, "hole_barrier_eV": 4.5, "work_of_separation_J_per_m2": 0.6, "shortest_distance_across_A": 2.75, "interface_dipole_eV": 0.4}, "standard_errors": {}, "definitions": {"electron_barrier_eV": "The substrate's conduction edge less the Fermi level.", "hole_barrier_eV": "The Fermi level less the substrate's valence edge.", "work_of_separation_J_per_m2": "The energy to part the interface into two relaxed slabs, with the film still strained.", "shortest_distance_across_A": "The shortest distance between an atom of the substrate and one of the film.", "interface_dipole_eV": "How far joining raises the film's levels against the substrate's, from where a common vacuum level puts them."}, "search": ["the learned potential PET-MAD, with D3's dispersion, relaxed 32 placings, and has a work of separation of 0.66 J/m² for this one", "BaCl₂ ends, before relaxing and in one cell of its face, in Cl, Cl at 0.9 Å, Ba₂ at 1.7 Å, Cl at 2.6 Å", "GdSb ends, before relaxing and in one cell of its face, in GdSb, GdSb at 3.1 Å", "the potential has no spin, and was given Y in place of Gd"], "other_endings": [], "bonding": "shortest distance across 2.75 Å (Gd–Cl, the film's atom first); contacts within 1.17 times their covalent radii and 0.7 Å of both atoms' shortest: Gd–Cl 4.5 per nm² at 2.75–2.92 Å, Sb–Ba 3.4 per nm² at 3.68–3.97 Å", "structure": {"cell_A": [[9.415, 0.0, 0.0], [0.0, 9.422, 0.0], [0.0, 0.0, 44.8]], "symbols": "Cl Cl Ba Ba Cl Cl Cl Cl Ba Ba Cl Cl Cl Cl Ba Ba Cl Cl Cl Cl Ba Ba Cl Cl Cl Cl Ba Ba Cl Cl Cl Cl Ba Ba Cl Cl Cl Cl Ba Ba Cl Cl Cl Cl Ba Ba Cl Cl Cl Cl Ba Ba Cl Cl Cl Cl Ba Ba Cl Cl Gd Sb Gd Sb Gd Sb Gd Sb Gd Sb Gd Sb Gd Sb Gd Sb Gd Sb Gd Sb Gd Sb Gd Sb Gd Sb Gd Sb Gd Sb Gd Sb Gd Sb Gd Sb Gd Sb Gd Sb", "substrate_atoms": 60, "positions_from_the_learned_potential_A": [[1.18, 3.01, 7.12], [1.18, 8.67, 7.37], [1.18, 5.86, 8.61], [3.53, 1.21, 8.34], [3.53, 4.16, 9.41], [3.53, 7.83, 10.15], [1.18, 1.58, 10.7], [1.18, 5.38, 11.65], [1.18, 8.3, 12.45], [3.53, 3.59, 12.46], [3.53, 0.65, 13.28], [3.53, 6.33, 14.18], [1.18, 3.1, 14.64], [1.18, 8.77, 15.53], [1.18, 5.83, 16.36], [3.53, 1.12, 16.37], [3.53, 4.06, 17.2], [3.53, 7.81, 18.09], [1.18, 1.61, 18.55], [1.18, 5.36, 19.45], [1.18, 8.3, 20.27], [3.53, 3.59, 20.28], [3.5, 0.66, 21.17], [3.47, 6.25, 22.06], [1.29, 3.17, 22.43], [1.43, 8.73, 23.71], [1.11, 5.76, 24.22], [3.41, 1.53, 24.2], [5.92, 2.0, 25.68], [3.55, 4.54, 25.46], [5.89, 3.01, 7.12], [5.89, 8.67, 7.37], [5.88, 5.86, 8.61], [8.24, 1.21, 8.34], [8.24, 4.16, 9.41], [8.24, 7.83, 10.15], [5.89, 1.58, 10.7], [5.88, 5.38, 11.65], [5.88, 8.3, 12.45], [8.24, 3.59, 12.46], [8.24, 0.65, 13.28], [8.24, 6.33, 14.18], [5.88, 3.1, 14.64], [5.88, 8.77, 15.53], [5.88, 5.83, 16.36], [8.24, 1.12, 16.37], [8.24, 4.06, 17.2], [8.24, 7.81, 18.09], [5.88, 1.61, 18.55], [5.88, 5.36, 19.45], [5.88, 8.3, 20.27], [8.24, 3.59, 20.28], [8.26, 0.62, 21.3], [8.26, 6.32, 22.03], [5.84, 3.14, 22.45], [5.57, 8.68, 23.47], [5.89, 5.73, 24.1], [8.17, 0.6, 24.4], [9.38, 3.22, 25.5], [8.08, 7.13, 25.53], [1.05, 6.07, 37.37], [2.0, 8.89, 37.68], [2.0, 8.89, 34.46], [1.06, 6.07, 34.36], [1.06, 6.06, 31.24], [2.01, 8.89, 31.42], [2.01, 8.87, 28.43], [1.07, 6.08, 28.1], [2.94, 2.3, 37.37], [3.88, 5.12, 37.68], [3.88, 5.12, 34.46], [2.94, 2.3, 34.36], [2.94, 2.3, 31.25], [3.88, 5.13, 31.36], [3.87, 5.1, 28.25], [2.92, 2.24, 28.14], [6.7, 4.18, 37.37], [7.65, 7.01, 37.68], [7.65, 7.01, 34.46], [6.71, 4.18, 34.36], [6.71, 4.19, 31.27], [7.65, 7.02, 31.37], [7.64, 7.03, 28.27], [6.7, 4.25, 28.22], [8.59, 0.41, 37.37], [0.11, 3.24, 37.68], [0.12, 3.24, 34.46], [8.59, 0.41, 34.36], [8.59, 0.42, 31.25], [0.12, 3.24, 31.36], [0.1, 3.26, 28.24], [8.62, 0.42, 28.12], [4.82, 7.95, 37.37], [5.76, 1.35, 37.68], [5.76, 1.35, 34.46], [4.82, 7.95, 34.36], [4.83, 7.94, 31.2], [5.77, 1.35, 31.37], [5.77, 1.37, 28.29], [4.81, 7.95, 27.9]], "relaxed_positions_A": [[1.18, 3.01, 7.12], [1.18, 8.67, 7.37], [1.18, 5.86, 8.61], [3.53, 1.21, 8.34], [3.53, 4.16, 9.41], [3.53, 7.83, 10.15], [1.18, 1.58, 10.7], [1.18, 5.38, 11.65], [1.18, 8.3, 12.45], [3.53, 3.59, 12.46], [3.53, 0.65, 13.28], [3.53, 6.33, 14.18], [1.18, 3.1, 14.64], [1.18, 8.77, 15.53], [1.18, 5.83, 16.36], [3.53, 1.12, 16.37], [3.53, 4.06, 17.2], [3.53, 7.81, 18.09], [1.18, 1.61, 18.55], [1.18, 5.36, 19.45], [1.18, 8.3, 20.27], [3.53, 3.59, 20.28], [3.5, 0.65, 21.12], [3.48, 6.26, 22.01], [1.29, 3.18, 22.36], [1.4, 8.73, 23.63], [1.12, 5.76, 24.23], [3.39, 1.51, 24.24], [5.92, 2.07, 25.58], [3.53, 4.5, 25.39], [5.89, 3.01, 7.12], [5.89, 8.67, 7.37], [5.88, 5.86, 8.61], [8.24, 1.21, 8.34], [8.24, 4.16, 9.41], [8.24, 7.83, 10.15], [5.89, 1.58, 10.7], [5.88, 5.38, 11.65], [5.88, 8.3, 12.45], [8.24, 3.59, 12.46], [8.24, 0.65, 13.28], [8.24, 6.33, 14.18], [5.88, 3.1, 14.64], [5.88, 8.77, 15.53], [5.88, 5.83, 16.36], [8.24, 1.12, 16.37], [8.24, 4.06, 17.2], [8.24, 7.81, 18.09], [5.88, 1.61, 18.55], [5.88, 5.36, 19.45], [5.88, 8.3, 20.27], [8.24, 3.59, 20.28], [8.25, 0.62, 21.26], [8.25, 6.32, 21.98], [5.83, 3.15, 22.36], [5.56, 8.66, 23.43], [5.89, 5.69, 24.12], [8.15, 0.56, 24.44], [9.38, 3.2, 25.41], [8.09, 7.1, 25.46], [1.05, 6.07, 37.41], [2.0, 8.89, 37.73], [2.0, 8.89, 34.5], [1.06, 6.07, 34.41], [1.05, 6.05, 31.27], [2.0, 8.88, 31.4], [2.01, 8.87, 28.4], [1.06, 6.08, 28.08], [2.94, 2.3, 37.41], [3.88, 5.12, 37.73], [3.88, 5.12, 34.5], [2.94, 2.3, 34.41], [2.93, 2.3, 31.28], [3.87, 5.12, 31.34], [3.86, 5.11, 28.22], [2.91, 2.24, 28.11], [6.7, 4.18, 37.41], [7.64, 7.01, 37.73], [7.65, 7.01, 34.5], [6.7, 4.18, 34.41], [6.7, 4.19, 31.28], [7.65, 7.02, 31.36], [7.63, 7.03, 28.25], [6.69, 4.23, 28.18], [8.58, 0.41, 37.41], [0.11, 3.24, 37.73], [0.11, 3.24, 34.5], [8.59, 0.41, 34.41], [8.58, 0.42, 31.28], [0.11, 3.24, 31.35], [0.1, 3.25, 28.2], [8.61, 0.41, 28.09], [4.82, 7.95, 37.41], [5.76, 1.35, 37.73], [5.76, 1.35, 34.5], [4.82, 7.95, 34.41], [4.83, 7.94, 31.27], [5.76, 1.35, 31.35], [5.76, 1.36, 28.24], [4.8, 7.95, 27.8]], "largest_force_eV_per_A": 0.049}, "notes_on_the_results": {"warnings": ["GdSb has few states at its Fermi level, which its faces, strain or doping can therefore move, and it's calculated without spin–orbit coupling.", "The joined cell has rearranged, moving an atom of Cl in BaCl₂ by 3.4 Å, and another search could end elsewhere."]}, "run_times": ["structure search with the learned potential PET-MAD and D3 (100 atoms): 133 s on 16 vCPUs (Intel Xeon).", "r²SCAN+rVV10 potentials and edges of a bulk crystal in our DFT code (12 atoms): 4 s on 16 vCPUs (AMD EPYC).", "HSE06 band edges of a bulk crystal in our DFT code (12 atoms): 7 s on 16 vCPUs (AMD EPYC).", "r²SCAN+rVV10 relaxation of a slab in our DFT code, 2 runs (40 to 100 atoms): 178 to 1,097 s each on 16 vCPUs (Intel Xeon).", "r²SCAN+rVV10 single point of a slab in our DFT code (100 atoms): 782 s on 60 vCPUs (Intel Xeon).", "r²SCAN+rVV10 relaxation of a slab in our DFT code (60 atoms): 20 s on 16 vCPUs (AMD EPYC).", "r²SCAN+rVV10 single point of a slab in our DFT code (60 atoms): 111 s on 16 vCPUs (Intel Xeon).", "r²SCAN+rVV10 single point of a slab in our DFT code (40 atoms): 399 s on 16 vCPUs (Intel Xeon)."]}